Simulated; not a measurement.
{"material": "P6₃/mmc K₃Sb(10-11) on R-3m CuCrO₂(1-102)", "family": "junctions of semiconductors and insulators", "design": {"substrate": "CuCrO2", "film": "K3Sb", "fit": 1}, "method": "One abrupt interface between two stoichiometric slabs in vacuum, at 0 K, with the film strained to the substrate. Indices are on the axes of each space group's standard setting. Each crystal was relaxed beforehand in r²SCAN+rVV10 in VASP. The learned potential PET-MAD ranked its faces and endings, and with D3 chose the arrangement, and but for magnetic metals and some other magnets set the film's thinning and inner displacements and each slab's far face, which DFT holds as they are. r²SCAN+rVV10 in our DFT code (PAW, 480 eV, dipole correction) relaxed up to 6 Å on each side of the interface, and the same atoms of each slab alone, for up to three pairs of endings. The values are those of the pair with the highest work of separation less the cost of its two cuts, which is the potential's less what the bare slabs gain in DFT. Band edges are those of the unstrained bulk crystals in HSE06, plus any spin–orbit shift from r²SCAN in VASP, lined up by the atoms' potentials in each slab's middle, and followed to the interface along any field there.", "check_against_measurements": {"summary": "The valence offsets were compared with published measurements on 103 pairs, whatever face was measured, and the conduction offsets on 40, many of them derived from measured gaps. They were 0.91 and 0.93 eV off (root mean square). Half of the valence offsets were within 0.38 eV, but 19 missed by over 1 eV, and the worst by 3.9 eV. Sorted afterwards, those with a face that is said to be made neutral by a partly filled plane, or with a warning of a field, did no better than predicting no change, and those with a gap of over 6 eV were about 1.2 eV off. The work and the dipole are unchecked. About a fifth of the library was added after this comparison: most of its magnets, ordered alloys and semimetals, every crystal of over 24 atoms, and those with Pr, Nd or a noble gas.", "properties": {"valence offset": {"bar": "missed, with a mean error in a change of 0.92 eV, against a bar of 0.35 and 1.76 for predicting no change", "least_change_taken_as_resolved": "0.95 eV"}, "conduction offset": {"bar": "missed, with a mean error in a change of 0.70 eV, against a bar of 0.35 and 1.42 for predicting no change", "least_change_taken_as_resolved": "0.95 eV"}}}, "warnings": ["HSE06 can miss a magnet's gap by over 1 eV. It makes those of iron(III)'s and chromium(III)'s oxides too wide, and those of manganese(II)'s compounds too narrow.", "Nothing tests how far the two crystals would react in time, or whether this interface could be grown. Other faces, endings or oxygen contents can give very different values."], "substrate": {"formula": "CuCrO2", "space_group": "R-3m", "lattice_lengths_A": [2.933, 2.933, 17.195], "face": "(1-102)", "cells_in_the_ending": 1, "outer_planes_before_relaxing": "O, CuCr at 0.5 Å, O at 1.0 Å, O at 2.4 Å", "on_the_relaxed_bare_face": "each element's outermost atom lies at a depth of 0.0 Å for O, 0.5 Å for Cr and 0.5 Å for Cu", "space_group_note": "The group is that without the spins. The cell was relaxed in a magnetic order of lower symmetry.", "hse06_gap_eV": 3.26, "r2scan_rvv10_gap_without_spin_orbit_coupling_eV": 1.89, "spin_orbit_coupling_included": false, "bare_ionisation_energy_eV": 5.76, "bare_electron_affinity_eV": 2.5}, "film": {"formula": "K3Sb", "space_group": "P6_3/mmc", "lattice_lengths_A": [6.03, 6.03, 10.693], "face": "(10-11)", "cells_in_the_ending": 1, "outer_planes_before_relaxing": "K, K₂ at 0.8 Å, Sb at 1.6 Å, Sb at 2.3 Å", "on_the_relaxed_bare_face": "each element's outermost atom lies at a depth of 0.0 Å for K and 1.4 Å for Sb", "note": "The lattice lengths are the unstrained crystal's, and the bare levels the strained film's.", "hse06_gap_eV": 0.87, "r2scan_rvv10_gap_without_spin_orbit_coupling_eV": 0.79, "spin_orbit_coupling_included": true, "bare_ionisation_energy_eV": 2.44, "bare_electron_affinity_eV": 1.57}, "fit": "1 cell of K₃Sb(10-11) on 4 of CuCrO₂(1-102), with [1-210] along [11-20], in 70.8 Å² and 168 atoms; the film is strained by +0.2% and −1.5% in the plane and +0.6% along its normal", "values": {"valence_offset_eV": 1.14, "conduction_offset_eV": -1.25, "work_of_separation_J_per_m2": 0.73, "shortest_distance_across_A": 2.58, "interface_dipole_eV": -2.18, "alignment": "straddling (type I), with the lower conduction edge in K₃Sb and the higher valence edge in K₃Sb"}, "standard_errors": {}, "definitions": {"valence_offset_eV": "The film's valence edge less the substrate's.", "conduction_offset_eV": "The film's conduction edge less the substrate's.", "work_of_separation_J_per_m2": "The energy to part the interface into two relaxed slabs, with the film still strained.", "shortest_distance_across_A": "The shortest distance between an atom of the substrate and one of the film.", "interface_dipole_eV": "How far joining raises the film's levels against the substrate's, from where a common vacuum level puts them."}, "search": ["the learned potential PET-MAD, with D3's dispersion, relaxed 32 placings, and has a work of separation of 0.63 J/m² for this one", "CuCrO₂ ends, before relaxing and in one cell of its face, in O, CuCr at 0.5 Å, O at 1.0 Å, O at 2.4 Å", "K₃Sb ends, before relaxing and in one cell of its face, in K, K₂ at 0.8 Å, Sb at 1.6 Å, Sb at 2.3 Å", "the potential has no spin, and was given Ga in place of Cr"], "other_endings": [], "bonding": "shortest distance across 2.58 Å (K–O, the film's atom first); contacts within 1.17 times their covalent radii and 0.7 Å of both atoms' shortest: K–O 8.5 per nm² at 2.58–3.15 Å, Sb–Cr 1.4 per nm² at 3.01 Å, K–Cu 8.5 per nm² at 3.05–3.17 Å, K–Cr 4.2 per nm² at 3.10–3.40 Å", "magnetism": ["bulk CuCrO₂ is antiferromagnetic, with 2.8 µB on Cr, which came lowest from 4 collinear starts in VASP's r²SCAN before it was relaxed, though another nearly ties with it; longer and non-collinear orders weren't tried, and the real crystal's may differ", "in our DFT code's spheres, which differ from VASP's, its magnetic atoms nearest the interface have 2.3 to 2.5 µB on Cr, against 2.4 µB on Cr at the bare face; inside the slab they have 2.4 µB on Cr", "CuCrO₂'s cells are counted as magnetic ones, and its slab's moments needn't cancel", "CuCrO₂'s edges leave out spin–orbit coupling", "with spins started as in the bulk, the joined cell has 0.0 µB, and its parts 0.0"], "moments_of_the_structures_atoms_bohr_magnetons": [-0.01, 0.01, -2.32, -0.01, 0.01, 2.39, -0.01, 0.0, -0.0, 0.02, -2.4, -0.0, 0.0, 2.4, -0.02, 0.0, -0.0, 0.02, -2.4, -0.0, 0.0, 2.4, -0.02, 0.0, -0.0, 0.02, -2.38, -0.01, 0.01, 2.45, -0.01, 0.01, -0.01, 0.01, -2.32, -0.01, 0.01, 2.39, -0.01, 0.0, -0.0, 0.02, -2.4, -0.0, 0.0, 2.4, -0.02, 0.0, -0.0, 0.02, -2.4, -0.0, 0.0, 2.4, -0.02, 0.0, -0.0, 0.01, -2.38, 0.0, 0.01, 2.3, -0.01, 0.01, -0.01, 0.01, -2.32, -0.01, 0.01, 2.39, -0.01, 0.0, -0.0, 0.02, -2.4, -0.0, 0.0, 2.4, -0.02, 0.0, -0.0, 0.02, -2.4, -0.0, 0.0, 2.39, -0.02, 0.0, -0.0, 0.01, -2.38, -0.01, 0.0, 2.37, -0.01, 0.0, -0.01, 0.01, -2.32, -0.01, 0.01, 2.39, -0.01, 0.0, -0.0, 0.02, -2.4, -0.0, 0.0, 2.4, -0.02, 0.0, -0.0, 0.02, -2.4, -0.0, 0.0, 2.39, -0.02, 0.0, -0.0, 0.02, -2.38, -0.01, 0.0, 2.5, -0.01, 0.0, 0.0, 0.0, 0.0, -0.0, -0.0, -0.0, -0.0, -0.0, 0.0, 0.0, 0.0, -0.0, -0.0, -0.0, -0.0, -0.0, 0.0, -0.0, -0.0, -0.0, -0.0, 0.0, -0.0, -0.0, -0.0, -0.0, -0.0, -0.01, -0.0, -0.0, -0.0, -0.0, -0.0, -0.0, -0.0, -0.05, -0.07, 0.0, 0.01, 0.0], "structure": {"cell_A": [[-5.938, 0.0, 0.0], [-2.969, -11.924, 0.0], [0.0, 0.0, 56.0]], "symbols": "O Cu Cr O O Cr Cu O O Cu Cr O O Cr Cu O O Cu Cr O O Cr Cu O O Cu Cr O O Cr Cu O O Cu Cr O O Cr Cu O O Cu Cr O O Cr Cu O O Cu Cr O O Cr Cu O O Cu Cr O O Cr Cu O O Cu Cr O O Cr Cu O O Cu Cr O O Cr Cu O O Cu Cr O O Cr Cu O O Cu Cr O O Cr Cu O O Cu Cr O O Cr Cu O O Cu Cr O O Cr Cu O O Cu Cr O O Cr Cu O O Cu Cr O O Cr Cu O K K K Sb Sb K K K K K K Sb Sb K K K K K K Sb Sb K K K K K K Sb Sb K K K K K K Sb Sb K K K", "substrate_atoms": 128, "positions_from_the_learned_potential_A": [[-5.94, -2.06, 6.86], [-5.94, -0.29, 7.43], [-4.45, -3.07, 7.45], [-5.94, -4.43, 7.82], [-4.45, -2.81, 9.36], [-5.94, -4.03, 9.81], [-4.45, -1.03, 9.86], [-4.45, -5.22, 10.34], [-5.94, -3.55, 11.75], [-5.94, -1.78, 12.26], [-4.45, -4.76, 12.26], [-5.94, -0.02, 12.78], [-4.45, -4.24, 14.18], [-5.94, -5.46, 14.7], [-4.45, -2.48, 14.7], [-4.45, -0.71, 15.21], [-5.94, -4.94, 16.61], [-5.94, -3.18, 17.13], [-4.45, -0.19, 17.13], [-5.94, -1.41, 17.64], [-4.45, -5.64, 19.04], [-5.94, -0.89, 19.56], [-4.45, -3.87, 19.56], [-4.46, -2.09, 20.11], [-5.94, -0.4, 21.51], [-5.94, -4.59, 22.0], [-4.46, -1.59, 22.02], [-5.94, -2.81, 22.52], [-4.44, -1.19, 24.05], [-5.94, -2.48, 24.42], [-4.44, -5.31, 24.4], [-4.47, -3.55, 25.06], [-2.97, -2.06, 6.86], [-2.97, -0.29, 7.43], [-1.48, -3.07, 7.45], [-2.97, -4.43, 7.82], [-1.48, -2.81, 9.36], [-2.97, -4.03, 9.81], [-1.48, -1.03, 9.86], [-1.49, -5.22, 10.34], [-2.97, -3.55, 11.75], [-2.97, -1.78, 12.26], [-1.48, -4.76, 12.26], [-2.97, -0.02, 12.78], [-1.48, -4.24, 14.18], [-2.97, -5.46, 14.7], [-1.48, -2.48, 14.7], [-1.48, -0.71, 15.21], [-2.97, -4.94, 16.61], [-2.97, -3.18, 17.13], [-1.48, -0.19, 17.13], [-2.97, -1.41, 17.64], [-1.48, -5.64, 19.04], [-2.97, -0.89, 19.56], [-1.48, -3.87, 19.56], [-1.48, -2.09, 20.11], [-2.97, -0.41, 21.51], [-2.97, -4.6, 21.97], [-1.48, -1.59, 22.02], [-2.97, -2.83, 22.49], [-1.5, -1.19, 24.05], [-2.97, -2.61, 24.37], [-1.5, -5.31, 24.4], [-1.47, -3.55, 25.06], [-5.94, -8.02, 6.86], [-5.94, -6.25, 7.43], [-4.45, -9.03, 7.45], [-5.94, -10.39, 7.82], [-4.45, -8.77, 9.36], [-5.94, -10.0, 9.81], [-4.45, -7.0, 9.86], [-4.45, -11.18, 10.34], [-5.94, -9.51, 11.75], [-5.94, -7.74, 12.26], [-4.45, -10.72, 12.26], [-5.94, -5.98, 12.78], [-4.45, -10.21, 14.18], [-5.94, -11.42, 14.7], [-4.45, -8.44, 14.7], [-4.45, -6.67, 15.21], [-5.94, -10.9, 16.61], [-5.94, -9.14, 17.13], [-4.45, -6.16, 17.13], [-5.94, -7.37, 17.64], [-4.45, -11.6, 19.04], [-5.94, -6.85, 19.56], [-4.45, -9.83, 19.56], [-4.45, -8.06, 20.1], [-5.94, -6.37, 21.5], [-5.94, -10.56, 21.98], [-4.46, -7.56, 22.01], [-5.94, -8.79, 22.5], [-4.47, -7.14, 24.02], [-5.94, -8.5, 24.39], [-4.45, -11.26, 24.34], [-4.45, -9.51, 25.03], [-2.97, -8.02, 6.86], [-2.97, -6.25, 7.43], [-7.42, -9.03, 7.45], [-2.97, -10.39, 7.82], [-7.42, -8.77, 9.36], [-2.97, -10.0, 9.81], [-7.42, -7.0, 9.86], [-7.42, -11.18, 10.34], [-2.97, -9.51, 11.75], [-2.97, -7.74, 12.26], [-7.42, -10.72, 12.26], [-2.97, -5.98, 12.78], [-7.42, -10.21, 14.18], [-2.97, -11.42, 14.7], [-7.42, -8.44, 14.7], [-7.42, -6.67, 15.21], [-2.97, -10.9, 16.61], [-2.97, -9.14, 17.13], [-7.42, -6.16, 17.13], [-2.97, -7.37, 17.64], [-7.42, -11.6, 19.04], [-2.97, -6.85, 19.56], [-7.42, -9.83, 19.56], [-7.42, -8.06, 20.11], [-2.97, -6.37, 21.5], [-2.97, -10.55, 22.0], [-7.42, -7.55, 22.01], [-2.97, -8.77, 22.52], [-7.41, -7.14, 24.02], [-2.97, -8.4, 24.41], [-7.43, -11.26, 24.34], [-7.43, -9.51, 25.03], [-5.97, -7.37, 49.14], [-2.99, -3.93, 48.97], [-5.96, -0.24, 48.85], [-5.96, -10.46, 47.74], [-5.96, -4.07, 47.21], [-2.99, -1.56, 46.18], [-2.99, -9.38, 46.44], [-5.95, -7.23, 45.39], [-2.99, -4.89, 44.89], [-5.96, -2.47, 43.97], [-5.96, -10.42, 43.97], [-2.99, -8.05, 43.19], [-2.99, -1.7, 42.38], [-2.99, -11.25, 41.61], [-5.96, -7.28, 41.61], [-2.99, -4.91, 40.83], [-5.96, -2.54, 40.03], [-2.99, -0.17, 39.25], [-2.99, -8.13, 39.25], [-5.96, -5.76, 38.47], [-2.99, -11.33, 37.66], [-5.96, -8.96, 36.89], [-2.99, -4.99, 36.89], [-5.96, -2.61, 36.1], [-2.99, -0.25, 35.31], [-2.99, -9.8, 34.52], [-5.96, -5.83, 34.53], [-2.99, -3.46, 33.75], [-5.96, -9.03, 32.94], [-2.99, -6.66, 32.17], [-5.96, -2.69, 32.17], [-2.98, -0.32, 31.25], [-2.99, -9.89, 30.8], [-5.95, -7.63, 29.63], [-2.98, -3.5, 29.68], [-5.95, -1.11, 29.1], [-2.98, -6.7, 28.49], [-5.95, -4.52, 27.3], [-2.97, -0.65, 27.14], [-2.97, -9.96, 27.22]], "relaxed_positions_A": [[-5.94, -2.06, 6.86], [-5.94, -0.29, 7.43], [-4.45, -3.07, 7.45], [-5.94, -4.43, 7.82], [-4.45, -2.81, 9.36], [-5.94, -4.03, 9.81], [-4.45, -1.03, 9.86], [-4.45, -5.22, 10.34], [-5.94, -3.55, 11.75], [-5.94, -1.78, 12.26], [-4.45, -4.76, 12.26], [-5.94, -0.02, 12.78], [-4.45, -4.24, 14.18], [-5.94, -5.46, 14.7], [-4.45, -2.48, 14.7], [-4.45, -0.71, 15.21], [-5.94, -4.94, 16.61], [-5.94, -3.18, 17.13], [-4.45, -0.19, 17.13], [-5.94, -1.41, 17.64], [-4.45, -5.64, 19.04], [-5.94, -0.89, 19.56], [-4.45, -3.87, 19.56], [-4.46, -2.1, 20.08], [-5.94, -0.38, 21.48], [-5.94, -4.59, 22.02], [-4.46, -1.59, 22.0], [-5.94, -2.8, 22.53], [-4.42, -1.13, 23.95], [-5.94, -2.38, 24.46], [-4.38, -5.28, 24.27], [-4.45, -3.55, 24.9], [-2.97, -2.06, 6.86], [-2.97, -0.29, 7.43], [-1.48, -3.07, 7.45], [-2.97, -4.43, 7.82], [-1.48, -2.81, 9.36], [-2.97, -4.03, 9.81], [-1.48, -1.03, 9.86], [-1.49, -5.22, 10.34], [-2.97, -3.55, 11.75], [-2.97, -1.78, 12.26], [-1.48, -4.76, 12.26], [-2.97, -0.02, 12.78], [-1.48, -4.24, 14.18], [-2.97, -5.46, 14.7], [-1.48, -2.48, 14.7], [-1.48, -0.71, 15.21], [-2.97, -4.94, 16.61], [-2.97, -3.18, 17.13], [-1.48, -0.19, 17.13], [-2.97, -1.41, 17.64], [-1.48, -5.64, 19.04], [-2.97, -0.89, 19.56], [-1.48, -3.87, 19.56], [-1.48, -2.1, 20.08], [-2.97, -0.39, 21.47], [-2.97, -4.61, 21.97], [-1.48, -1.59, 22.0], [-2.97, -2.82, 22.41], [-1.51, -1.13, 23.95], [-2.97, -2.53, 24.28], [-1.56, -5.28, 24.26], [-1.49, -3.55, 24.9], [-5.94, -8.02, 6.86], [-5.94, -6.25, 7.43], [-4.45, -9.03, 7.45], [-5.94, -10.39, 7.82], [-4.45, -8.77, 9.36], [-5.94, -10.0, 9.81], [-4.45, -7.0, 9.86], [-4.45, -11.18, 10.34], [-5.94, -9.51, 11.75], [-5.94, -7.74, 12.26], [-4.45, -10.72, 12.26], [-5.94, -5.98, 12.78], [-4.45, -10.21, 14.18], [-5.94, -11.42, 14.7], [-4.45, -8.44, 14.7], [-4.45, -6.67, 15.21], [-5.94, -10.9, 16.61], [-5.94, -9.14, 17.13], [-4.45, -6.16, 17.13], [-5.94, -7.37, 17.64], [-4.45, -11.6, 19.04], [-5.94, -6.85, 19.56], [-4.45, -9.83, 19.56], [-4.45, -8.07, 20.06], [-5.94, -6.35, 21.47], [-5.94, -10.55, 21.97], [-4.45, -7.57, 22.0], [-5.94, -8.78, 22.47], [-4.46, -7.08, 23.9], [-5.94, -8.38, 24.36], [-4.47, -11.21, 24.14], [-4.47, -9.52, 24.87], [-2.97, -8.02, 6.86], [-2.97, -6.25, 7.43], [-7.42, -9.03, 7.45], [-2.97, -10.39, 7.82], [-7.42, -8.77, 9.36], [-2.97, -10.0, 9.81], [-7.42, -7.0, 9.86], [-7.42, -11.18, 10.34], [-2.97, -9.51, 11.75], [-2.97, -7.74, 12.26], [-7.42, -10.72, 12.26], [-2.97, -5.98, 12.78], [-7.42, -10.21, 14.18], [-2.97, -11.42, 14.7], [-7.42, -8.44, 14.7], [-7.42, -6.67, 15.21], [-2.97, -10.9, 16.61], [-2.97, -9.14, 17.13], [-7.42, -6.16, 17.13], [-2.97, -7.37, 17.64], [-7.42, -11.6, 19.04], [-2.97, -6.85, 19.56], [-7.42, -9.83, 19.56], [-7.42, -8.07, 20.06], [-2.97, -6.36, 21.47], [-2.97, -10.53, 21.98], [-7.43, -7.57, 22.0], [-2.97, -8.77, 22.51], [-7.41, -7.08, 23.9], [-2.97, -8.26, 24.51], [-7.4, -11.21, 24.14], [-7.4, -9.52, 24.87], [-5.96, -7.77, 48.32], [-2.97, -4.34, 48.15], [-5.94, -0.65, 48.04], [-5.95, -10.86, 46.93], [-5.94, -4.48, 46.39], [-2.97, -1.97, 45.36], [-2.98, -9.78, 45.62], [-5.94, -7.63, 44.57], [-2.98, -5.3, 44.07], [-5.94, -2.87, 43.15], [-5.94, -10.83, 43.15], [-2.97, -8.46, 42.38], [-2.97, -2.1, 41.57], [-2.97, -11.66, 40.79], [-5.94, -7.69, 40.79], [-2.97, -5.32, 40.01], [-5.94, -2.95, 39.22], [-2.97, -0.58, 38.43], [-2.97, -8.53, 38.43], [-5.94, -6.16, 37.66], [-2.97, -11.73, 36.85], [-5.94, -9.36, 36.07], [-2.97, -5.39, 36.07], [-5.94, -3.02, 35.29], [-2.97, -0.65, 34.49], [-2.97, -10.2, 33.71], [-5.94, -6.23, 33.71], [-2.97, -3.87, 32.93], [-5.94, -9.43, 32.12], [-2.97, -7.07, 31.35], [-5.94, -3.1, 31.35], [-2.97, -0.82, 30.61], [-2.97, -10.36, 30.15], [-5.94, -8.09, 28.71], [-2.97, -3.86, 28.65], [-5.94, -1.53, 28.29], [-2.97, -7.05, 27.27], [-5.94, -4.79, 26.84], [-2.97, -0.53, 26.67], [-2.97, -10.37, 26.78]], "largest_force_eV_per_A": 0.072}, "run_times": ["structure search with the learned potential PET-MAD and D3 (168 atoms): 430 s on 16 vCPUs (AMD EPYC).", "r²SCAN+rVV10 potentials and edges of a bulk crystal in our DFT code, 2 runs (8 atoms): 6 to 12 s each on 16 vCPUs (AMD EPYC).", "HSE06 band edges of a bulk crystal in our DFT code, 2 runs (8 atoms): 13 to 23 s each on 16 vCPUs (AMD EPYC, Intel Xeon).", "r²SCAN+rVV10 relaxation of a slab in our DFT code, 2 runs (168 atoms): 1,572 to 3,625 s each on 60 vCPUs (AMD EPYC, Intel Xeon).", "r²SCAN+rVV10 single point of a slab in our DFT code (168 atoms): 305 s on 60 vCPUs (Intel Xeon).", "r²SCAN+rVV10 relaxation of a slab in our DFT code, 2 runs (40 to 128 atoms): 46 to 963 s each on 16 vCPUs (Intel Xeon).", "r²SCAN+rVV10 single point of a slab in our DFT code, 2 runs (40 to 128 atoms): 34 to 181 s each on 16 vCPUs (Intel Xeon)."]}